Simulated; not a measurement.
{"formula": "VMoP2", "space_group": "Pmc2_1", "property": "Bader charges", "method": {"name": "r²SCAN, with Bader's analysis of the density", "program": "our DFT code", "known_error": "In our tests on over 100 crystals, our DFT code's and VASP's mean charges of an element differed by 0.01 e in the median, and by about 0.3 e at most, in perchlorates, where our DFT code's match a calculation with all the electrons."}, "notes": ["Sites are numbered by element in the order of the structure's list, and are given only where an element's atoms differ by 0.05 e or more.", "A Bader charge is not an oxidation state: in a salt it's usually smaller, and in an alloy it also counts how the atoms share the space.", "Our own script averages the atoms' charges, and gives any maximum of the density on a bond between two like atoms of a non-metal or metalloid to those atoms.", "Electrons between the atoms, as in an electride, count as an atom's unless the density has a maximum there."], "caution": "The crystal's structure or ground state is in some doubt; see the notes after the results.", "structure": {"cell": {"a": 3.229, "b": 6.188, "c": 5.622}, "sites": [["V", "2a", 0, 0.0584, 0], ["Mo", "2b", 0.5, 0.4384, 0.0164], ["P", "2a", 0, 0.3111, 0.3163], ["P", "2b", 0.5, 0.1774, 0.6985]], "relaxed_in": "r²SCAN", "starting_structure": "a guess, made by putting other elements into another crystal's structure, and relaxing or resizing it with learned potentials"}, "values": {"mean_charges_e": {"V": 1.18, "Mo": 0.79, "P": -0.98}, "charges_of_unlike_sites_e": {"P1": -0.94, "P2": -1.03}, "mean_basin_volumes_Å3": {"V": 9.4, "Mo": 13.6, "P": 16.6}}, "ground_state": {"method": "r²SCAN", "program": "our DFT code", "energy_above_hull_meV_per_atom": 59, "magnetic_order": "antiferromagnetic"}, "notes_on_the_results": {"notes": ["The remaining notes are on the crystal's structure and ground state.", "The crystal lies 59 meV per atom above another structure of this formula, one from our own calculations in space group P6_3/mmc.", "Only some starts reach its moments, and DFT often gives such a metal moments that the real one lacks, so this one's may not be real."]}, "run_times": {"this_property": ["Our DFT code, r²SCAN single point with Bader charges (16 atoms, 420 k-points, spin-polarised): 33 s on 16 vCPUs (AMD EPYC)."]}}